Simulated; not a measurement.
{"formula": "La2Mg2Ru", "space_group": "I4/mmm", "property": "orbital make-up of the electronic states", "method": {"name": "r²SCAN, with Löwdin's projections of the states", "program": "our DFT code", "known_error": "In our tests on 61 crystals, our DFT code and VASP agreed within 0.05 eV on a centre and 1 point on a share nine times in ten, but another choice of orbitals often changes a share by 10 to 60% of itself, and typically moves a centre by 0.1 eV, or by 0.3 for an early metal's d and 0.7 for a metal's p."}, "notes": ["Our DFT code projects the states on free atoms' orbitals, made orthogonal by Löwdin's method, and our own script averages over energy, so counts and shares are approximate.", "A shell's centre is the mean energy of the middle 80% of its filled states, over all its element's atoms, and its marks are the means around their 10% and 90% points. Its count includes its share of the bonds, so a formally empty shell has one too.", "Energies are from the Fermi level, and states are counted down to −12 eV, or −17 for La 5d. A shell may have gaps between its marks, so its centre is a mean and needn't be a level. Weight in a distant band can pull a mark far out, and the centre too.", "Densities of states are of both spins, and are converged to about 5%, except beside narrow peaks and in dips. Those at the Fermi level are averaged over about 0.1 eV, so beside a steep edge they take in its tail.", "The rest of the states lies in shells that aren't named, such as most elements' outer s, or in no orbital, as between the atoms. Most metals' empty p shells aren't projected on, so their neighbours' counts and shares take in part of that weight.", "The d shell of La is wide enough to take in part of the neighbours' states, so its weight in the filled states and at the Fermi level can be too high.", "The f shell of La is empty in the free atom, so its count is mixed in from other states, and its weight in the filled states and at the Fermi level depends much on the projection."], "structure": {"cell": {"a": 3.535, "c": 21.11}, "sites": [["La", "4e", 0, 0, 0.4173], ["Mg", "4e", 0, 0, 0.2088], ["Ru", "2a", 0, 0, 0]], "relaxed_in": "r²SCAN", "starting_structure": "a guess, made by putting other elements into another crystal's structure, and relaxing or resizing it with learned potentials"}, "values": {"filled_shells": {"La 5d": {"electrons_per_atom": 2.4, "centre_eV": -1.87, "lower_mark_eV": -3.3, "upper_mark_eV": -0.4}, "La 4f": {"electrons_per_atom": 0.2, "centre_eV": -1.47, "lower_mark_eV": -2.7, "upper_mark_eV": -0.3}, "Ru 4d": {"electrons_per_atom": 7.4, "centre_eV": -1.92, "lower_mark_eV": -2.9, "upper_mark_eV": -1.1}}, "states_at_the_fermi_level_per_eV_per_atom": 0.72, "mean_states_per_eV_per_atom_in_ranges_from_the_fermi_level": {"−1.5 to 0 eV": 0.71, "−0.3 to 0 eV": 0.61, "0 to 0.3 eV": 0.83, "0 to 1.5 eV": 0.86}, "shares_at_the_fermi_level_percent": {"La 5d": 47, "Ru 4d": 14, "La 4f": 6, "the rest": 33}, "states_at_the_fermi_level_per_eV_per_atom_of_its_element": {"La 5d": 0.85, "La 4f": 0.1, "Ru 4d": 0.49}}, "ground_state": {"method": "r²SCAN", "program": "our DFT code", "energy_above_hull_meV_per_atom": 96, "magnetic_order": "none"}, "notes_on_the_results": {"notes": ["Within 1.5 eV of the Fermi level the density of states, per eV and atom and averaged over about 0.1 eV, is highest (1.47) at −1.45 eV. It stays above half of that from −2.73 to −1.18 eV, which reaches beyond those 1.5 eV. Within 1.5 eV of the Fermi level it is lowest (0.46) at −0.95 eV."]}, "run_times": {"this_property": ["Our DFT code, r²SCAN single point with density of states (5 atoms, 10×10×10 k-mesh, 19×19×19 k-mesh for the density of states): 18 s on 16 vCPUs (Intel Xeon)."]}}